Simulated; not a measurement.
{"material": "P-4m2 InGaSb₂(001) [zincblende (100)] on Pnma GaO₂H(100)", "family": "junctions of semiconductors and insulators", "design": {"substrate": "GaO2H", "film": "InGaSb2", "fit": 1}, "method": "One abrupt interface between two stoichiometric slabs in vacuum, at 0 K, with the film strained to the substrate. Indices are on the axes of each space group's standard setting. Each crystal was relaxed beforehand in r²SCAN+rVV10 in VASP. The learned potential PET-MAD ranked its faces and endings, and with D3 chose the arrangement, and but for magnetic metals and some other magnets set the film's thinning and inner displacements and each slab's far face, which DFT holds as they are. r²SCAN+rVV10 in our DFT code (PAW, 480 eV, dipole correction) relaxed up to 6 Å on each side of the interface, and the same atoms of each slab alone, for up to three pairs of endings. The values are those of the pair with the highest work of separation less the cost of its two cuts, which is the potential's less what the bare slabs gain in DFT. Band edges are those of the unstrained bulk crystals in HSE06, plus any spin–orbit shift from r²SCAN in VASP, lined up by the atoms' potentials in each slab's middle, and followed to the interface along any field there.", "check_against_measurements": {"summary": "The valence offsets were compared with published measurements on 103 pairs, whatever face was measured, and the conduction offsets on 40, many of them derived from measured gaps. They were 0.91 and 0.93 eV off (root mean square). Half of the valence offsets were within 0.38 eV, but 19 missed by over 1 eV, and the worst by 3.9 eV. Sorted afterwards, those with a face that is said to be made neutral by a partly filled plane, or with a warning of a field, did no better than predicting no change, and those with a gap of over 6 eV were about 1.2 eV off. The work and the dipole are unchecked. About a fifth of the library was added after this comparison: most of its magnets, ordered alloys and semimetals, every crystal of over 24 atoms, and those with Pr, Nd or a noble gas.", "properties": {"valence offset": {"bar": "missed, with a mean error in a change of 0.92 eV, against a bar of 0.35 and 1.76 for predicting no change", "least_change_taken_as_resolved": "0.95 eV"}, "conduction offset": {"bar": "missed, with a mean error in a change of 0.70 eV, against a bar of 0.35 and 1.42 for predicting no change", "least_change_taken_as_resolved": "0.95 eV"}}}, "warnings": ["Under this face, InGaSb₂'s ordered cell has planes with unlike shares of In and Ga, where a random alloy's are alike. So its bare levels and the values belong to this ordering and ending, and needn't be the alloy's.", "InGaSb₂ is a small ordered cell, which stands for a crystal whose mixed atoms are usually disordered. Its gap and band edges may differ from a random one's by a few tenths of an eV.", "Nothing tests how far the two crystals would react in time, or whether this interface could be grown. Other faces, endings or oxygen contents can give very different values."], "caution": "Some of these results are doubtful; see the notes after them.", "substrate": {"formula": "GaO2H", "space_group": "Pnma", "lattice_lengths_A": [9.763, 2.968, 4.479], "face": "(100)", "cells_in_the_ending": 1, "outer_planes_before_relaxing": "O, H at 0.3 Å, Ga at 0.8 Å, O at 1.3 Å", "on_the_relaxed_bare_face": "each element's outermost atom lies at a depth of 0.0 Å for O, 0.1 Å for H and 1.0 Å for Ga", "hse06_gap_eV": 5.52, "r2scan_rvv10_gap_without_spin_orbit_coupling_eV": 4.35, "spin_orbit_coupling_included": true, "bare_ionisation_energy_eV": 8.71, "bare_electron_affinity_eV": 3.19}, "film": {"formula": "InGaSb2", "space_group": "P-4m2", "lattice_lengths_A": [4.445, 4.445, 6.388], "face": "(001)", "cells_in_the_ending": 2, "outer_planes_before_relaxing": "In, Sb₂ at 1.7 Å", "on_the_relaxed_bare_face": "each element's outermost atom lies at a depth of 0.0 Å for In, 0.2 Å for Sb and 1.8 Å for Ga", "note": "The lattice lengths are the unstrained crystal's, and the bare levels the strained film's.", "hse06_gap_eV": 0.11, "r2scan_rvv10_gap_without_spin_orbit_coupling_eV": 0.06, "spin_orbit_coupling_included": true, "bare_ionisation_energy_eV": 4.18, "bare_electron_affinity_eV": 4.07}, "fit": "4 cells of InGaSb₂(001) on 6 of GaO₂H(100), with [010] along [010], in 79.8 Å² and 256 atoms; the film is strained by +0.8% and +0.2% in the plane and −0.4% along its normal", "values": {"valence_offset_eV": 4.33, "conduction_offset_eV": -1.08, "work_of_separation_J_per_m2": 0.44, "shortest_distance_across_A": 2.81, "interface_dipole_eV": -0.2, "alignment": "straddling (type I), with the lower conduction edge in InGaSb₂ and the higher valence edge in InGaSb₂"}, "standard_errors": {}, "definitions": {"valence_offset_eV": "The film's valence edge less the substrate's.", "conduction_offset_eV": "The film's conduction edge less the substrate's.", "work_of_separation_J_per_m2": "The energy to part the interface into two relaxed slabs, with the film still strained.", "shortest_distance_across_A": "The shortest distance between an atom of the substrate and one of the film.", "interface_dipole_eV": "How far joining raises the film's levels against the substrate's, from where a common vacuum level puts them."}, "search": ["the learned potential PET-MAD, with D3's dispersion, relaxed 32 placings of 2 pairs of endings, and has a work of separation of 0.43 J/m² for this one", "GaO₂H ends, before relaxing and in one cell of its face, in O, H at 0.3 Å, Ga at 0.8 Å, O at 1.3 Å", "InGaSb₂(001) is made neutral by a partly filled outer plane, and ends, before relaxing and in 2 cells of its face, in In, Sb₂ at 1.7 Å", "InGaSb₂'s indices are on its ordered cell's axes, and its (001) is the (100) face of its parent zincblende"], "other_endings": ["in the same DFT with InGaSb₂ ending in Ga, Sb₂ at 1.5 Å, which ranks 0.02 J/m² behind: valence offset +4.06 eV, conduction offset −1.35 eV, dipole −0.27 eV and work of separation 0.37 J/m², with a bare ionisation energy of 4.38 eV for InGaSb₂ and Sb–H nearest across (its joined cell's furthest atom, of Ga, moved 1.28 Å; less sure, for a rearranged joined cell and a rearranged bare slab)"], "bonding": "shortest distance across 2.81 Å (Sb–H, the film's atom first); contacts within 1.17 times their covalent radii and 0.7 Å of both atoms' shortest: none", "structure": {"cell_A": [[8.904, 0.0, 0.0], [0.0, 8.958, 0.0], [0.0, 0.0, 57.6]], "symbols": "O H Ga O O Ga H O O H Ga O O Ga H O O H Ga O O Ga H O O H Ga O O Ga H O O H Ga O O Ga H O O H Ga O O Ga H O O H Ga O O Ga H O O H Ga O O Ga H O O H Ga O O Ga H O O H Ga O O Ga H O O H Ga O O Ga H O O H Ga O O Ga H O O H Ga O O Ga H O O H Ga O O Ga H O O H Ga O O Ga H O O H Ga O O Ga H O O H Ga O O Ga H O O H Ga O O Ga H O O H Ga O O Ga H O O H Ga O O Ga H O O H Ga O O Ga H O O H Ga O O Ga H O O H Ga O O Ga H O O H Ga O O Ga H O In Sb Sb Ga Ga Sb Sb In In Sb Sb Ga Ga Sb Sb In In Sb Sb Ga Ga Sb Sb In In Sb Sb Ga Ga Sb Sb In In Sb Sb Ga Ga Sb Sb In In Sb Sb Ga Ga Sb Sb In In Sb Sb Ga Ga Sb Sb In In Sb Sb Ga Ga Sb Sb In", "substrate_atoms": 192, "positions_from_the_learned_potential_A": [[0.74, 0.6, 7.12], [0.74, 1.56, 7.29], [2.23, 4.25, 8.12], [0.74, 3.04, 8.5], [2.22, 0.85, 9.67], [0.74, 2.0, 10.12], [2.23, 4.06, 10.65], [2.23, 3.12, 10.98], [0.74, 1.35, 12.08], [0.74, 0.41, 12.42], [2.23, 2.48, 12.93], [0.74, 3.61, 13.42], [2.23, 1.37, 14.52], [0.74, 0.24, 15.01], [2.23, 2.65, 15.52], [2.23, 3.59, 15.86], [0.74, 0.89, 16.96], [0.74, 1.83, 17.31], [2.23, 4.24, 17.81], [0.74, 3.1, 18.3], [2.23, 0.86, 19.4], [0.74, 2.0, 19.89], [2.23, 4.07, 20.4], [2.23, 3.13, 20.74], [0.74, 1.36, 21.85], [0.73, 0.41, 22.15], [2.22, 2.48, 22.68], [0.73, 3.62, 23.16], [2.24, 1.43, 24.3], [0.79, 0.24, 24.65], [2.22, 2.86, 25.41], [2.21, 3.82, 25.64], [0.74, 5.08, 7.12], [0.74, 6.04, 7.29], [2.23, 8.73, 8.12], [0.74, 7.52, 8.5], [2.22, 5.33, 9.67], [0.74, 6.48, 10.12], [2.23, 8.54, 10.65], [2.23, 7.6, 10.98], [0.74, 5.83, 12.08], [0.74, 4.89, 12.42], [2.23, 6.96, 12.93], [0.74, 8.09, 13.42], [2.23, 5.85, 14.52], [0.74, 4.72, 15.01], [2.23, 7.13, 15.52], [2.23, 8.07, 15.86], [0.74, 5.37, 16.96], [0.74, 6.31, 17.31], [2.23, 8.72, 17.81], [0.74, 7.58, 18.3], [2.23, 5.34, 19.4], [0.74, 6.48, 19.89], [2.23, 8.55, 20.4], [2.23, 7.61, 20.74], [0.74, 5.84, 21.86], [0.74, 4.89, 22.18], [2.23, 6.96, 22.67], [0.74, 8.09, 23.15], [2.21, 5.91, 24.3], [0.72, 4.7, 24.72], [2.24, 7.34, 25.41], [2.24, 8.29, 25.64], [3.71, 0.6, 7.12], [3.71, 1.56, 7.29], [5.19, 4.25, 8.12], [3.71, 3.04, 8.5], [5.19, 0.85, 9.67], [3.71, 2.0, 10.12], [5.19, 4.06, 10.65], [5.19, 3.12, 10.98], [3.71, 1.35, 12.08], [3.71, 0.41, 12.42], [5.19, 2.48, 12.93], [3.71, 3.61, 13.42], [5.19, 1.37, 14.52], [3.71, 0.24, 15.01], [5.19, 2.65, 15.52], [5.19, 3.59, 15.86], [3.71, 0.89, 16.96], [3.71, 1.83, 17.31], [5.19, 4.24, 17.81], [3.71, 3.1, 18.3], [5.19, 0.86, 19.4], [3.71, 2.0, 19.89], [5.19, 4.07, 20.4], [5.19, 3.13, 20.74], [3.71, 1.36, 21.86], [3.71, 0.41, 22.18], [5.19, 2.46, 22.72], [3.71, 3.61, 23.15], [5.19, 1.42, 24.35], [3.73, 0.23, 24.72], [5.1, 3.14, 26.14], [5.11, 4.09, 25.89], [3.71, 5.08, 7.12], [3.71, 6.04, 7.29], [5.19, 8.73, 8.12], [3.71, 7.52, 8.5], [5.19, 5.33, 9.67], [3.71, 6.48, 10.12], [5.19, 8.54, 10.65], [5.19, 7.6, 10.98], [3.71, 5.83, 12.08], [3.71, 4.89, 12.42], [5.19, 6.96, 12.93], [3.71, 8.09, 13.42], [5.19, 5.85, 14.52], [3.71, 4.72, 15.01], [5.19, 7.13, 15.52], [5.19, 8.07, 15.86], [3.71, 5.37, 16.96], [3.71, 6.31, 17.31], [5.19, 8.72, 17.81], [3.71, 7.58, 18.3], [5.19, 5.34, 19.4], [3.71, 6.48, 19.89], [5.19, 8.55, 20.4], [5.19, 7.61, 20.74], [3.71, 5.84, 21.85], [3.72, 4.89, 22.15], [5.2, 6.97, 22.68], [3.72, 8.1, 23.16], [5.18, 5.89, 24.31], [3.66, 4.72, 24.66], [5.24, 7.33, 25.32], [5.22, 8.25, 25.69], [6.68, 0.6, 7.12], [6.68, 1.56, 7.29], [8.16, 4.25, 8.12], [6.68, 3.04, 8.5], [8.16, 0.85, 9.67], [6.68, 2.0, 10.12], [8.16, 4.06, 10.65], [8.16, 3.12, 10.98], [6.68, 1.35, 12.08], [6.68, 0.41, 12.42], [8.16, 2.48, 12.93], [6.68, 3.61, 13.42], [8.16, 1.37, 14.52], [6.68, 0.24, 15.01], [8.16, 2.65, 15.52], [8.16, 3.59, 15.86], [6.68, 0.89, 16.96], [6.68, 1.83, 17.31], [8.16, 4.24, 17.81], [6.68, 3.1, 18.3], [8.16, 0.86, 19.4], [6.68, 2.0, 19.89], [8.16, 4.07, 20.4], [8.16, 3.13, 20.74], [6.68, 1.36, 21.87], [6.69, 0.42, 22.2], [8.15, 2.49, 22.68], [6.66, 3.62, 23.21], [8.17, 1.41, 24.3], [6.67, 0.26, 24.74], [8.12, 2.85, 25.32], [8.14, 3.77, 25.69], [6.68, 5.08, 7.12], [6.68, 6.04, 7.29], [8.16, 8.73, 8.12], [6.68, 7.52, 8.5], [8.16, 5.33, 9.67], [6.68, 6.48, 10.12], [8.16, 8.54, 10.65], [8.16, 7.6, 10.98], [6.68, 5.83, 12.08], [6.68, 4.89, 12.42], [8.16, 6.96, 12.93], [6.68, 8.09, 13.42], [8.16, 5.85, 14.52], [6.68, 4.72, 15.01], [8.16, 7.13, 15.52], [8.16, 8.07, 15.86], [6.68, 5.37, 16.96], [6.68, 6.31, 17.31], [8.16, 8.72, 17.81], [6.68, 7.58, 18.3], [8.16, 5.34, 19.4], [6.68, 6.48, 19.89], [8.16, 8.55, 20.4], [8.16, 7.61, 20.74], [6.68, 5.84, 21.87], [6.66, 4.9, 22.19], [8.16, 6.94, 22.72], [6.7, 8.09, 23.21], [8.17, 5.9, 24.35], [6.69, 4.74, 24.73], [8.26, 7.62, 26.14], [8.25, 8.57, 25.89], [0.03, 5.98, 50.48], [0.02, 8.66, 50.36], [0.02, 3.31, 50.36], [2.25, 8.22, 48.82], [2.24, 3.74, 48.82], [6.68, 1.5, 47.3], [2.27, 1.5, 47.3], [0.02, 5.98, 45.61], [0.02, 1.5, 45.61], [0.02, 8.22, 43.91], [0.02, 3.74, 43.91], [2.25, 8.22, 42.43], [2.25, 3.74, 42.43], [6.7, 1.5, 40.95], [2.25, 1.5, 40.95], [0.02, 5.98, 39.24], [0.02, 1.5, 39.24], [0.02, 8.22, 37.55], [0.02, 3.74, 37.55], [2.25, 8.22, 36.07], [2.25, 3.74, 36.07], [6.7, 1.5, 34.59], [2.25, 1.5, 34.59], [0.02, 5.98, 32.88], [0.02, 1.5, 32.88], [0.05, 8.24, 31.21], [0.07, 3.71, 31.22], [2.26, 8.16, 29.63], [2.25, 3.69, 29.63], [6.14, 1.54, 28.32], [2.58, 1.45, 28.14], [8.76, 1.31, 27.76], [4.48, 1.51, 50.48], [4.47, 4.18, 50.36], [4.47, 7.78, 50.36], [6.7, 3.74, 48.82], [6.7, 8.22, 48.82], [2.23, 5.98, 47.3], [6.72, 5.98, 47.3], [4.48, 1.5, 45.61], [4.48, 5.98, 45.61], [4.48, 3.74, 43.91], [4.48, 8.22, 43.91], [6.7, 3.74, 42.43], [6.7, 8.22, 42.43], [2.25, 5.98, 40.95], [6.7, 5.98, 40.95], [4.48, 1.5, 39.24], [4.48, 5.98, 39.24], [4.48, 3.74, 37.55], [4.48, 8.22, 37.55], [6.7, 3.74, 36.07], [6.7, 8.22, 36.07], [2.25, 5.98, 34.59], [6.7, 5.98, 34.59], [4.48, 1.5, 32.88], [4.48, 5.98, 32.88], [4.46, 3.76, 31.21], [4.44, 8.19, 31.22], [6.74, 3.75, 29.75], [6.68, 8.23, 29.75], [1.94, 5.93, 28.14], [7.28, 6.02, 28.31], [4.65, 5.79, 27.75]], "relaxed_positions_A": [[0.74, 0.6, 7.12], [0.74, 1.56, 7.29], [2.23, 4.25, 8.12], [0.74, 3.04, 8.5], [2.22, 0.85, 9.67], [0.74, 2.0, 10.12], [2.23, 4.06, 10.65], [2.23, 3.12, 10.98], [0.74, 1.35, 12.08], [0.74, 0.41, 12.42], [2.23, 2.48, 12.93], [0.74, 3.61, 13.42], [2.23, 1.37, 14.52], [0.74, 0.24, 15.01], [2.23, 2.65, 15.52], [2.23, 3.59, 15.86], [0.74, 0.89, 16.96], [0.74, 1.83, 17.31], [2.23, 4.24, 17.81], [0.74, 3.1, 18.3], [2.23, 0.86, 19.4], [0.74, 2.0, 19.89], [2.23, 4.07, 20.4], [2.23, 3.13, 20.74], [0.73, 1.35, 21.83], [0.73, 0.4, 22.13], [2.22, 2.47, 22.69], [0.73, 3.61, 23.14], [2.23, 1.4, 24.28], [0.77, 0.22, 24.67], [2.23, 2.84, 25.42], [2.22, 3.8, 25.63], [0.74, 5.08, 7.12], [0.74, 6.04, 7.29], [2.23, 8.73, 8.12], [0.74, 7.52, 8.5], [2.22, 5.33, 9.67], [0.74, 6.48, 10.12], [2.23, 8.54, 10.65], [2.23, 7.6, 10.98], [0.74, 5.83, 12.08], [0.74, 4.89, 12.42], [2.23, 6.96, 12.93], [0.74, 8.09, 13.42], [2.23, 5.85, 14.52], [0.74, 4.72, 15.01], [2.23, 7.13, 15.52], [2.23, 8.07, 15.86], [0.74, 5.37, 16.96], [0.74, 6.31, 17.31], [2.23, 8.72, 17.81], [0.74, 7.58, 18.3], [2.23, 5.34, 19.4], [0.74, 6.48, 19.89], [2.23, 8.55, 20.4], [2.23, 7.61, 20.74], [0.74, 5.83, 21.84], [0.74, 4.88, 22.15], [2.23, 6.95, 22.69], [0.73, 8.08, 23.14], [2.21, 5.88, 24.28], [0.73, 4.68, 24.72], [2.22, 7.32, 25.42], [2.22, 8.28, 25.63], [3.71, 0.6, 7.12], [3.71, 1.56, 7.29], [5.19, 4.25, 8.12], [3.71, 3.04, 8.5], [5.19, 0.85, 9.67], [3.71, 2.0, 10.12], [5.19, 4.06, 10.65], [5.19, 3.12, 10.98], [3.71, 1.35, 12.08], [3.71, 0.41, 12.42], [5.19, 2.48, 12.93], [3.71, 3.61, 13.42], [5.19, 1.37, 14.52], [3.71, 0.24, 15.01], [5.19, 2.65, 15.52], [5.19, 3.59, 15.86], [3.71, 0.89, 16.96], [3.71, 1.83, 17.31], [5.19, 4.24, 17.81], [3.71, 3.1, 18.3], [5.19, 0.86, 19.4], [3.71, 2.0, 19.89], [5.19, 4.07, 20.4], [5.19, 3.13, 20.74], [3.71, 1.36, 21.84], [3.7, 0.4, 22.15], [5.19, 2.46, 22.73], [3.71, 3.6, 23.15], [5.19, 1.38, 24.32], [3.71, 0.21, 24.72], [5.14, 3.1, 26.09], [5.14, 4.04, 25.83], [3.71, 5.08, 7.12], [3.71, 6.04, 7.29], [5.19, 8.73, 8.12], [3.71, 7.52, 8.5], [5.19, 5.33, 9.67], [3.71, 6.48, 10.12], [5.19, 8.54, 10.65], [5.19, 7.6, 10.98], [3.71, 5.83, 12.08], [3.71, 4.89, 12.42], [5.19, 6.96, 12.93], [3.71, 8.09, 13.42], [5.19, 5.85, 14.52], [3.71, 4.72, 15.01], [5.19, 7.13, 15.52], [5.19, 8.07, 15.86], [3.71, 5.37, 16.96], [3.71, 6.31, 17.31], [5.19, 8.72, 17.81], [3.71, 7.58, 18.3], [5.19, 5.34, 19.4], [3.71, 6.48, 19.89], [5.19, 8.55, 20.4], [5.19, 7.61, 20.74], [3.72, 5.83, 21.83], [3.73, 4.88, 22.13], [5.2, 6.96, 22.69], [3.71, 8.09, 23.14], [5.18, 5.88, 24.28], [3.68, 4.69, 24.67], [5.21, 7.3, 25.3], [5.19, 8.21, 25.68], [6.68, 0.6, 7.12], [6.68, 1.56, 7.29], [8.16, 4.25, 8.12], [6.68, 3.04, 8.5], [8.16, 0.85, 9.67], [6.68, 2.0, 10.12], [8.16, 4.06, 10.65], [8.16, 3.12, 10.98], [6.68, 1.35, 12.08], [6.68, 0.41, 12.42], [8.16, 2.48, 12.93], [6.68, 3.61, 13.42], [8.16, 1.37, 14.52], [6.68, 0.24, 15.01], [8.16, 2.65, 15.52], [8.16, 3.59, 15.86], [6.68, 0.89, 16.96], [6.68, 1.83, 17.31], [8.16, 4.24, 17.81], [6.68, 3.1, 18.3], [8.16, 0.86, 19.4], [6.68, 2.0, 19.89], [8.16, 4.07, 20.4], [8.16, 3.13, 20.74], [6.67, 1.36, 21.85], [6.68, 0.41, 22.18], [8.15, 2.49, 22.69], [6.66, 3.61, 23.2], [8.17, 1.41, 24.29], [6.66, 0.23, 24.76], [8.14, 2.82, 25.31], [8.16, 3.74, 25.68], [6.68, 5.08, 7.12], [6.68, 6.04, 7.29], [8.16, 8.73, 8.12], [6.68, 7.52, 8.5], [8.16, 5.33, 9.67], [6.68, 6.48, 10.12], [8.16, 8.54, 10.65], [8.16, 7.6, 10.98], [6.68, 5.83, 12.08], [6.68, 4.89, 12.42], [8.16, 6.96, 12.93], [6.68, 8.09, 13.42], [8.16, 5.85, 14.52], [6.68, 4.72, 15.01], [8.16, 7.13, 15.52], [8.16, 8.07, 15.86], [6.68, 5.37, 16.96], [6.68, 6.31, 17.31], [8.16, 8.72, 17.81], [6.68, 7.58, 18.3], [8.16, 5.34, 19.4], [6.68, 6.48, 19.89], [8.16, 8.55, 20.4], [8.16, 7.61, 20.74], [6.68, 5.84, 21.85], [6.66, 4.89, 22.17], [8.16, 6.93, 22.73], [6.69, 8.08, 23.2], [8.17, 5.86, 24.32], [6.69, 4.71, 24.76], [8.22, 7.57, 26.07], [8.21, 8.51, 25.82], [0.03, 6.02, 50.51], [0.02, 8.7, 50.39], [0.02, 3.34, 50.39], [2.25, 8.26, 48.85], [2.24, 3.78, 48.85], [6.68, 1.54, 47.33], [2.27, 1.54, 47.34], [0.02, 6.01, 45.64], [0.02, 1.53, 45.64], [0.02, 8.25, 43.94], [0.02, 3.77, 43.94], [2.25, 8.25, 42.46], [2.25, 3.77, 42.46], [6.7, 1.53, 40.98], [2.25, 1.53, 40.98], [0.02, 6.01, 39.28], [0.02, 1.53, 39.28], [0.02, 8.25, 37.58], [0.02, 3.77, 37.58], [2.25, 8.25, 36.1], [2.25, 3.77, 36.1], [6.7, 1.53, 34.62], [2.25, 1.53, 34.62], [0.02, 6.01, 32.92], [0.02, 1.53, 32.92], [0.04, 8.28, 31.22], [0.04, 3.75, 31.23], [2.25, 8.23, 29.68], [2.26, 3.75, 29.68], [6.17, 1.54, 28.21], [2.69, 1.51, 28.13], [8.85, 1.51, 27.78], [4.48, 1.54, 50.51], [4.47, 4.22, 50.39], [4.47, 7.82, 50.39], [6.7, 3.78, 48.85], [6.7, 8.26, 48.85], [2.23, 6.02, 47.33], [6.72, 6.02, 47.34], [4.48, 1.53, 45.64], [4.48, 6.01, 45.64], [4.48, 3.77, 43.94], [4.48, 8.25, 43.94], [6.7, 3.77, 42.46], [6.7, 8.25, 42.46], [2.25, 6.01, 40.98], [6.7, 6.01, 40.98], [4.48, 1.53, 39.28], [4.48, 6.01, 39.28], [4.48, 3.77, 37.58], [4.48, 8.25, 37.58], [6.7, 3.77, 36.1], [6.7, 8.25, 36.1], [2.25, 6.01, 34.62], [6.7, 6.01, 34.62], [4.48, 1.53, 32.92], [4.48, 6.01, 32.92], [4.47, 3.8, 31.23], [4.46, 8.23, 31.23], [6.71, 3.77, 29.73], [6.7, 8.24, 29.73], [1.82, 5.99, 28.13], [7.24, 6.02, 28.2], [4.56, 6.0, 27.77]], "largest_force_eV_per_A": 0.11}, "notes_on_the_results": {"warnings": ["InGaSb₂'s bare levels, and so the dipole, are those of its partly filled plane, and may be far from a real surface's. So may the line-up, where the crystals hardly bond.", "r²SCAN inverts InGaSb₂'s bands, at least with spin–orbit coupling, so its shifts are those of its p and s levels at Γ, which were told apart once beforehand. Its edges are less sure for that.", "The joined cell has rearranged, moving an atom of In in InGaSb₂ by 1.2 Å, and another search could end elsewhere.", "Alone, the slab of InGaSb₂ has rearranged, moving an atom of In by 1.4 Å, much as in the joined cell. Its bare levels are that slab's, and the work is measured against it."]}, "run_times": ["structure search with the learned potential PET-MAD and D3 (256 atoms): 1,341 s on 16 vCPUs (AMD EPYC).", "r²SCAN+rVV10 potentials and edges of a bulk crystal in our DFT code, 2 runs (4 to 16 atoms): 4 to 7 s each on 16 vCPUs (AMD EPYC, Intel Xeon).", "HSE06 band edges of a bulk crystal in our DFT code, 2 runs (4 to 16 atoms): 6 to 7 s each on 16 vCPUs (AMD EPYC).", "r²SCAN+rVV10 relaxation of a slab in our DFT code, 6 runs (64 to 256 atoms): 44 to 1,485 s each on 16 vCPUs (AMD EPYC, Intel Xeon).", "r²SCAN+rVV10 single point of a slab in our DFT code, 2 runs (256 atoms): 335 to 792 s each on 60 vCPUs (Intel Xeon).", "r²SCAN+rVV10 single point of a slab in our DFT code, 3 runs (64 to 192 atoms): 75 to 258 s each on 16 vCPUs (AMD EPYC, Intel Xeon)."]}